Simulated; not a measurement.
{"formula": "Sr2Ni5Si4", "space_group": "C2/m", "property": "orbital make-up of the electronic states", "method": {"name": "r²SCAN, with Löwdin's projections of the states", "program": "our DFT code", "known_error": "In our tests on 61 crystals, our DFT code and VASP agreed within 0.05 eV on a centre and 1 point on a share nine times in ten, but another choice of orbitals often changes a share by 10 to 60% of itself, and typically moves a centre by 0.1 eV, or by 0.3 for an early metal's d and 0.7 for a metal's p."}, "notes": ["Our DFT code projects the states on free atoms' orbitals, made orthogonal by Löwdin's method, and our own script averages over energy, so counts and shares are approximate.", "A shell's centre is the mean energy of the middle 80% of its filled states, over all its element's atoms, and its marks are the means around their 10% and 90% points. Its count includes its share of the bonds, so a formally empty shell has one too.", "Energies are from the Fermi level, and states are counted down to −12 eV, or −17 for Si 3p. A shell may have gaps between its marks, so its centre is a mean and needn't be a level. Weight in a distant band can pull a mark far out, and the centre too.", "Densities of states are of both spins, and are converged to about 5%, except beside narrow peaks and in dips. Those at the Fermi level are averaged over about 0.1 eV, so beside a steep edge they take in its tail.", "The rest of the states lies in shells that aren't named, such as most elements' outer s, or in no orbital, as between the atoms. Most metals' empty p shells aren't projected on, so their neighbours' counts and shares take in part of that weight.", "The empty d shell of Sr is projected on for the shares, and not for the counts.", "The d shell of Sr is wide enough to take in part of the neighbours' states, so its weight at the Fermi level can be too high."], "structure": {"cell": {"a": 11.955, "b": 3.906, "c": 9.021, "beta": 118.57}, "sites": [["Sr", "4i", 0.3155, 0, 0.352], ["Ni", "2a", 0, 0, 0], ["Ni", "4i", 0.1659, 0, 0.92], ["Ni", "4i", 0.4632, 0, 0.7919], ["Si", "4i", 0.0305, 0, 0.3154], ["Si", "4i", 0.3627, 0, 0.9523]], "relaxed_in": "r²SCAN", "starting_structure": "a guess, made by putting other elements into a structure that a learned potential had relaxed, and scaling its cell"}, "values": {"filled_shells": {"Ni 3d": {"electrons_per_atom": 8.9, "centre_eV": -2.4, "lower_mark_eV": -4.1, "upper_mark_eV": -1.1}, "Si 3p": {"electrons_per_atom": 3.3, "centre_eV": -3.32, "lower_mark_eV": -5.9, "upper_mark_eV": -0.8}}, "states_at_the_fermi_level_per_eV_per_atom": 0.48, "mean_states_per_eV_per_atom_in_ranges_from_the_fermi_level": {"−1.5 to 0 eV": 0.77, "−0.3 to 0 eV": 0.56, "0 to 0.3 eV": 0.51, "0 to 1.5 eV": 0.4}, "shares_at_the_fermi_level_percent": {"Ni 3d": 47, "Si 3p": 29, "Sr 4d": 14, "the rest": 10}, "states_at_the_fermi_level_per_eV_per_atom_of_its_element": {"Sr 4d": 0.37, "Ni 3d": 0.49, "Si 3p": 0.39}}, "ground_state": {"method": "r²SCAN", "program": "our DFT code", "energy_above_hull_meV_per_atom": 13, "magnetic_order": "none"}, "notes_on_the_results": {"notes": ["Within 1.5 eV of the Fermi level the density of states, per eV and atom and averaged over about 0.1 eV, is highest (1.80) at −1.45 eV. Within 1.5 eV of the Fermi level it is lowest (0.32) at +1.25 eV."]}, "run_times": {"this_property": ["Our DFT code, r²SCAN single point with density of states, 2 runs (11 atoms, 10×10×10 k-mesh, 18×18×18 k-mesh for the density of states): 91 s to 2.1 min each on 16 vCPUs (AMD EPYC).", "Of these, the runs added for the analysis of the shells (methods run: r²SCAN) used 24 vCPU-minutes.", "Of these, the runs added for the analysis of the Fermi level (methods run: r²SCAN) used 34 vCPU-minutes.", "A calculation may also rest on runs that weren't added for it."]}}